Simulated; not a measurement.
{"title": "Diffusion of Ga through TiC, as an interstitial", "series": ["Ga in conducting carbides, between the sites", "Guests in TiC, between the sites"], "method": "Plane-wave PAW DFT in our DFT code, in a neutral periodic cell of the ideal crystal, of fixed size, at 0 K, with no zero-point energy or spin–orbit coupling. The learned potential PET-OMat-S 1.0 proposed starting structures, and gives none of the values. r²SCAN relaxed them with quicker settings: a 2×2×2 k-mesh, a smearing of 0.2 eV, coarser grids, larger cores for a host's late metals, and plane waves that fade out around 390 eV. r²SCAN's energies are single points at those structures, on a 6×6×6 mesh (interpolated from a coarser one) with that cutoff at 390 eV and a search for lower electronic and magnetic states, and are extrapolated from a smearing of 0.1 eV to none. PBEsol, RPBE and optB86b-vdW gave single points on the coarse mesh, with spin only where r²SCAN has moments and with those structures stretched to each one's own lattice, and take r²SCAN's correction for the mesh.", "search": "The potential found 13 forms and tried 70 paths between them. r²SCAN then made 18 relaxations, screened the saddles that could matter by single points, and made 2 climbing-image elastic bands, from bent starts. No saddle's vibrations were calculated. The search lets the guest push out a host atom that stays near, but adds no other defect to the ideal crystal. This is diffusion through the perfect lattice, while in a real film grain boundaries are often much faster.", "definitions": "The migration barrier is the highest saddle of the lowest path found on which the guest can travel without end, over the defect's lowest form. The highest saddle over the guest's own element is the solution energy plus the barrier. The guest comes from orthorhombic (α) Ga. The host's formation energy takes its carbon from diamond. A relaxation volume is by how much the defect would swell a free crystal, and directions are on the conventional cell's three axes.", "known_errors": "Interstitials' barriers in compounds haven't been checked against measurements. In tests, a final mesh 1.6 times as dense moved 9 barriers by 0.01 eV on average (0.4% of their size, and 0.03 eV at most), and 21 vacancies' formation energies by 0.03 eV on average (1.4% of their size, and 0.13 eV at most). Cells of twice the size moved 14 barriers by 0.09 eV on average (3.0% of their size, and 0.39 eV at most), and 12 vacancies' formation energies by 0.07 eV on average (2.3% of their size, and 0.29 eV at most). VASP in our DFT code's place moved 7 barriers by 0.01 eV on average (0.3% of their size, and 0.02 eV at most), and 4 vacancies' formation energies by 0.01 eV on average (0.3% of their size, and 0.02 eV at most). The search can miss a lower path or form. Of 53 routes that a test searched again, twice as hard and with other potentials, 4 ended with a saddle or a resting form over 0.1 eV lower, and 2 with one that much higher, by up to 23% of the barrier. ", "host": {"name": "TiC", "structure": "rock salt", "space_group": "Fm-3m (225)", "r²SCAN lattice constants, Å": [4.328, 4.328, 4.328], "r²SCAN bulk modulus, GPa": 263, "supercell": "128 sites, at least 12.24 Å from their images", "formation energy, eV per atom": {"r²SCAN": -1.04, "PBEsol": -0.93, "RPBE": -0.88, "optB86b-vdW": -0.97}, "r²SCAN mean Bader charges, e": {"Ti": 1.79, "C": -1.79}, "r²SCAN chemical potentials, in eV from the pure elements'": {"Ti-rich (where C vacancies cost nothing)": {"Ti": -1.29, "C": -0.8}, "C-rich": {"Ti": -2.09, "C": 0.0}}}, "values": {"migration barrier, eV": {"r²SCAN": 2.87, "PBEsol": 3.42, "RPBE": 3.1, "optB86b-vdW": 3.16}, "solution energy, eV": {"r²SCAN": 6.28, "PBEsol": 5.79, "RPBE": 5.87, "optB86b-vdW": 6.02}, "highest saddle over the guest's own element, eV": {"r²SCAN": 9.15, "PBEsol": 9.22, "RPBE": 8.97, "optB86b-vdW": 9.18}, "directions": "That barrier is for travel in all three dimensions.", "with the guest never resting on a host atom's site": {"lowest such form over the lowest of all, eV": {"r²SCAN": 0.84, "PBEsol": 1.52, "RPBE": 1.28, "optB86b-vdW": 1.31}, "migration barrier from that form, eV": {"r²SCAN": 2.02, "PBEsol": 1.91, "RPBE": 1.82, "optB86b-vdW": 1.85}}, "agreement": "r²SCAN, PBEsol, RPBE and optB86b-vdW put the migration barrier from 2.87 to 3.42 eV, a spread of 19% of r²SCAN's value."}, "rates": {"about": "Each is log₁₀ of a rate in s⁻¹, as ν exp(−E/kT) with that functional's energy. ν is 5.6 THz, the frequency in a sine-shaped well of the limiting hop's r²SCAN height, length and mass. That leaves out the entropy and the number of equivalent hops, which can add two or more decades, and an error of 0.1 eV is 0.75 decades at 400 °C.", "one interstitial's passages over the highest saddle": {"100 °C": {"r²SCAN": -26.0, "PBEsol": -33.5, "RPBE": -29.1, "optB86b-vdW": -29.9}, "400 °C": {"r²SCAN": -8.7, "PBEsol": -12.9, "RPBE": -10.5, "optB86b-vdW": -10.9}, "800 °C": {"r²SCAN": -0.7, "PBEsol": -3.3, "RPBE": -1.8, "optB86b-vdW": -2.1}}}, "the lowest form, in r²SCAN": {"form": "The guest is on a site of C, 0.06 Å from its centre. An atom of C (2.0 Å from the guest) lies off the sites, 1.5 Å from an atom of C.", "guest's nearest atoms' distances, Å": {"C": [2.01], "Ti": [2.36, 2.36, 2.4, 2.41, 2.41, 2.46]}, "guest's Bader charge, e": -0.28, "guest's Bader volume, Å³": 14.0, "guest's moment, μB": 0.0, "relaxation volume, Å³": 18.7, "atoms around the guest (x y z from it, Å)": "C 1.01 -1.41 -1.01; Ti 0.01 0.05 2.36; Ti -2.36 0.05 -0.01; Ti 0.03 2.40 -0.03; Ti 2.41 0.11 -0.07; Ti 0.08 0.11 -2.41; Ti -0.19 -2.45 0.19; C 2.04 -2.08 -0.16; C 0.16 -2.08 -2.05; C -2.15 0.05 2.15; C -2.12 0.04 -2.19; C 2.19 0.04 2.12; C -2.20 -2.14 -0.01; C 0.01 -2.14 2.20; C 0.02 2.21 2.14; C -2.14 2.21 -0.03; C 0.04 2.22 -2.21; C 2.21 2.22 -0.04; C 2.30 0.11 -2.30"}, "the highest saddle, in r²SCAN": {"on a hop in which": "the guest moves 2.14 Å", "guest's nearest atoms' distances, Å": {"C": [1.8, 1.8], "Ti": [2.13, 2.13]}, "guest's Bader charge, e": 0.7, "guest's Bader volume, Å³": 9.1, "guest's moment, μB": 0.0, "relaxation volume, Å³": 21.5, "atoms around the guest (x y z from it, Å)": "C 1.27 0.00 -1.27; C -1.27 0.00 1.27; Ti -1.51 -0.01 -1.51; Ti 1.51 0.01 1.51; C -1.12 2.10 -1.12; C -1.12 -2.11 -1.12; C 1.12 -2.10 1.12; C 1.12 2.11 1.12; Ti -1.11 2.15 1.12; Ti 1.12 2.15 -1.11; Ti -1.12 -2.15 1.12; Ti 1.12 -2.15 -1.12"}, "path": {"about": "Energies here are r²SCAN's with the quicker settings, over form A, which is the lowest with the final ones. These hops can be repeated without end, and each round advances the guest by 1.53 Å along [1 -1 0] on average.", "forms": {"A": {"energy, eV": 0.0, "form": "The guest is on a site of C, 0.06 Å from its centre. An atom of C (2.0 Å from the guest) lies off the sites, 1.5 Å from an atom of C."}, "B": {"energy, eV": 0.77, "form": "The guest lies off the sites, 1.85 Å from the nearest."}}, "hops": [{"from": "B", "to": "B", "in which": "the guest moves 2.14 Å", "top, eV": 2.85}]}, "run_times": ["r²SCAN relaxation of the perfect supercell, in our DFT code (128 atoms): 61 s on 16 vCPUs (AMD EPYC).", "r²SCAN single points at the full cutoff, on the fine mesh with a search for lower electronic states, and on the coarse mesh, in our DFT code (128 atoms): 355 s on 32 vCPUs (AMD EPYC).", "single points in PBEsol, RPBE, optB86b-vdW, in our DFT code (128 atoms): 114 s on 8 vCPUs (AMD EPYC).", "relaxations of a reference crystal or molecule in each functional, in our DFT code, 8 runs (2 to 8 atoms): 4 to 217 s each on 8 vCPUs (AMD EPYC, Intel Xeon).", "a search for forms and paths with the learned potential PET-OMat-S 1.0, which only proposes structures (129 atoms): 1,089 s on 8 vCPUs (Intel Xeon).", "a stretch of the search for the lowest path, which is many r²SCAN relaxations and elastic bands, in our DFT code (129 atoms): 93 s on one H100.", "r²SCAN single points at the full cutoff, on the fine mesh with a search for lower electronic states, and on the coarse mesh, in our DFT code, 3 runs (129 atoms): 29 to 43 s each on one H100.", "single points in PBEsol, RPBE, optB86b-vdW, in our DFT code (129 atoms): 23 s on one H100."]}